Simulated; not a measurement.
{"formula": "Fr2EuBr4", "space_group": "I4/mmm", "property": "orbital make-up of the electronic states", "method": {"name": "r²SCAN+rVV10, with Löwdin's projections of the states", "program": "our DFT code", "known_error": "In our tests on 61 crystals, our DFT code and VASP agreed within 0.05 eV on a centre and 1 point on a share nine times in ten, but another choice of orbitals often changes a share by 10 to 60% of itself, and typically moves a centre by 0.1 eV, or by 0.3 for an early metal's d and 0.7 for a metal's p."}, "notes": ["Our DFT code projects the states on free atoms' orbitals, made orthogonal by Löwdin's method, and our own script averages over energy, so counts and shares are approximate.", "A shell's centre is the mean energy of the middle 80% of its filled states, over all its element's atoms, and its marks are the means around their 10% and 90% points. Its count includes its share of the bonds, so a formally empty shell has one too.", "Energies are from the valence-band top, and states are counted down to −12 eV, or −17 for Eu 5d and Br 4p. A shell may have gaps between its marks, so its centre is a mean and needn't be a level. Weight in a distant band can pull a mark far out, and the centre too.", "The shares of the highest filled and the lowest empty state are means over any states that are degenerate with them. Those within 0.3 eV can differ, since a flatter band nearby can outweigh that state.", "The d shell of Eu is wide enough to take in part of the neighbours' states, so its weight in the filled states can be too high.", "These states are calculated without spin–orbit coupling, which would split Br 4p and Eu 4f.", "The remaining notes are on the crystal's structure and ground state.", "Nearly all the compounds of Fr from which the hull is built are copies of like elements' compounds, so a missing competing phase is likelier than usual.", "r²SCAN can make the volume of a compound of divalent Eu 5% too small.", "r²SCAN puts europium's filled 4f states too high, so the real gap may be much wider than r²SCAN's.", "With spin–orbit coupling a gap in r²SCAN+rVV10 is usually too narrow, so it needn't be nearer the real one than the gap without.", "r²SCAN+rVV10 can choose the wrong magnetic order, or give one to a crystal that really has none."], "caution": "Some of these results are doubtful; see the notes after them.", "values": {"filled_shells": {"Eu 5d": {"electrons_per_atom": 1.2, "centre_eV": null, "lower_mark_eV": null, "upper_mark_eV": -4.3}, "Eu 4f": {"electrons_per_atom": 7.0, "centre_eV": -0.09, "lower_mark_eV": -0.1, "upper_mark_eV": 0.0}, "Br 4p": {"electrons_per_atom": 5.6, "centre_eV": -4.52, "lower_mark_eV": -5.5, "upper_mark_eV": -3.9}}, "shares_within_0.3_eV_of_the_valence_band_top_percent": {"Eu 4f": 99, "Br 4p": 1}, "shares_within_0.3_eV_of_the_conduction_band_bottom_percent": {"Eu 5d": 2, "Br 4p": 2, "the rest": 96}, "shares_of_the_highest_filled_state_percent": {"Eu 4f": 97, "Br 4p": 3}, "shares_of_the_lowest_empty_state_percent": {"the rest": 100}, "other_spins_edge_below_the_valence_band_top_eV": 3.78, "other_spins_edge_above_the_conduction_band_bottom_eV": 0.05, "top_and_bottom_have_opposite_spins": false}, "structure": {"cell": {"a": 5.827, "c": 18.314}, "sites": [["Fr", "4e", 0, 0, 0.3594], ["Eu", "2a", 0, 0, 0], ["Br", "4c", 0, 0.5, 0], ["Br", "4e", 0, 0, 0.1628]], "relaxed_in": "r²SCAN+rVV10", "starting_structure": "a guess, made by putting other elements into another crystal's structure, with its cell estimated from like compounds, by learned potentials and a fit to DFT's volumes"}, "ground_state": {"method": "r²SCAN+rVV10", "program": "our DFT code", "energy_above_hull_meV_per_atom": 28, "magnetic_order": "ferromagnetic", "kind_of_order_is_decided_in_this_method": false}, "notes_on_the_results": {"notes": ["Part of Eu 5d lies far down, among the s bands, which pull its lower mark down to −14.8 eV, and can pull its centre too, which comes out at −5.92 eV, so neither is given as a value.", "The rest of the states lies in shells that aren't named, such as most elements' outer s, or in no orbital, as between the atoms. At the conduction-band bottom it is so large that the named shells are a poor description. Most metals' empty p shells aren't projected on, so their neighbours' counts and shares take in part of that weight.", "The remaining notes are on the crystal's structure and ground state.", "The magnetic order is undecided, since the lowest states are too close to rank with confidence."]}, "run_times": {"this_property": ["Our DFT code, r²SCAN+rVV10 single point with density of states (7 atoms, 6×6×6 k-mesh, 10×10×10 k-mesh for the density of states, spin-polarised): 56 s on 16 vCPUs (Intel Xeon)."]}}